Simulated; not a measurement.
{"reaction": "BBr3 + GeH3 → BBr2 + GeH3Br", "what": "Abstraction in the gas: GeH3 takes Br from B.", "about": "One reaction of two uncharged molecules in the gas. The first is a precursor for atomic layer or chemical vapour deposition, a fragment of one or the product of its earlier exchanges, and the other a co-reactant, etchant, by-product or radical that it may meet. Such reactions run where doses overlap, and are only analogues of those on a surface. The reaction was listed by rule, so the same pair may react faster in another way, and its molecules may never have been made. Each is taken as a monomer, though some, such as BH3 and many of Al's, dimerise. Formulas show which atoms are joined, and no multiple bonds.", "method": {"program": "PySCF 2.15.1, in Gaussian basis sets with density fitting. Elements beyond Kr have scalar-relativistic core potentials, and lighter ones no relativity.", "search": "The learned potential OrbMol-v2 searched each molecule's shapes, conformers and spins. It sought the path from random guesses with the bonds half made, and by drawing the free molecules together, and followed each saddle down on both sides. Isomers of one complex are taken to interconvert freely.", "structures": "The lowest few forms of each molecule and the lowest path's saddles were relaxed in ωB97X-D3(BJ), in def2-TZVP with def2-SVP on C and H. So were that path's intermediates, and the reactants' complex and the deepest one where the potential binds them by over 34 kJ/mol, in one whole spin. That functional also gave the harmonic vibrations (by finite differences), the dipoles, the Mayer bond orders and the Hirshfeld charges, whose free atoms are spherical, spin-restricted Hartree–Fock ones.", "energies": "Single points on those structures in def2-TZVPD, with no counterpoise correction. ωB97M-V is the main method, and each molecule has the spin that is lowest in it. Open shells are unrestricted, and so is a singlet saddle, pair's complex or molecule with a partly filled d shell, where ωB97X-D3(BJ) finds that lower. Those states were tested for stability only in that functional, from which the others start. The d⁰ molecules of Cr, Ru and Os were tested too, unless a doubt says otherwise, but are taken as open shells only where all four functionals prefer that by 8 kJ/mol or more, since exact exchange favours it. Other singlet molecules are restricted and untested. r²SCAN has no exact exchange, and usually puts barriers too low. Spin–orbit coupling is left out, but for the levels of free O, OH and halogen atoms, which are from separate first-order PBE0 runs in our DFT code.", "CCSD(T)": "On restricted Hartree–Fock orbitals with a frozen core, in def2-TZVPP, plus MP2's change on going to def2-QZVPP. It isn't extrapolated to a complete basis. Transition metals' outer s and p shells, and the d shells of Ga to Br and In to I, are correlated in these valence bases with no counterpoise correction, which overbinds their saddles and complexes (by up to 26 kJ/mol, or 39%, in a few tests in MP2).", "thermal_terms": "Ideal gases at 1 bar, of rigid rotors with unscaled harmonic vibrations, each in one conformer. The entropy of modes under about 100 cm⁻¹ is damped by Grimme's formula. All the methods share these terms.", "rates": "Transition-state theory from the free reactants over each saddle, with Eckart's tunnelling. That is in series with their meeting, as hard spheres 5 Å across, and with the products' parting, by detailed balance with such a meeting (or for a single product, with its falling apart at kT/h). They're forward rates, in the limit of high pressure, with any complex in a steady state. An error of 10 kJ/mol changes one eightfold at 300 °C. The shared entropies' error can be tenfold too, and isn't in the spread."}, "known_errors": ["Against measurements on small molecules, ωB97M-V missed three of our five marks. Its reaction enthalpies are off by 7 kJ/mol on average (8%) in 27 cases with no transition metal, which passed, and by 20 (24%) in 14 with one, which missed. Its 16 rates of abstraction are off threefold on average, which passed. Its 12 other rates are off twentyfold, and their changes between like cases by 106%, which missed. The worst are its only two of transition metals: Ti(NMe2)4 with NH3 is ten million times too slow, for no known reason, and Fe(CO)4 with H2, which changes spin, 20,000 times too fast. Its 20 activation energies are off by 7 kJ/mol (42%), which missed. In that order CCSD(T), which lacks that Ti case, is off by 6%, 16%, elevenfold, eightfold and 21%. Four more cases have no calculated rate. Nearly all the rates are of silanes and germanes, and none is of Mo, W, Ru, Rh or Ir, nor of an exchange between centres, a silylation, an addition to an oxo or a transfer of O.", "In 47 random cases with a rate, most of them small, a separate search from other random starts gave one over ten times higher in 1 (2%), by 300,000 times, and over ten times lower in 2.", "DFT refines only the potential's lowest saddle for a stage, unless that fails. "], "molecules": {"BBr3": {"spin": "singlet", "reacting_bonds": ["B–Br 1.89 Å, order 1.38"], "charges_e": ["B +0.09"], "dipole_D": 0.0, "symmetry_number": 6}, "GeH3": {"spin": "doublet", "dipole_D": 0.02, "symmetry_number": 3}, "BBr2": {"spin": "doublet", "dipole_D": 0.39, "symmetry_number": 2}, "GeH3Br": {"spin": "singlet", "reacting_bonds": ["Ge–Br 2.30 Å, order 1.01"], "charges_e": ["Ge +0.30"], "dipole_D": 1.96, "symmetry_number": 3}}, "reaction_enthalpy_at_298_K_kJ_mol": {"ωB97M-V": 73.1, "PW6B95-D3(BJ)": 60.6, "PBE0-D3(BJ)": 61.3, "r²SCAN-D4": 56.5, "CCSD(T)": 63.8, "range": "16.6 kJ/mol, 26% of their mean size", "signs": "agree"}, "of_which_zero_point_kJ_mol": 4.5, "reaction_entropy_at_298_K_J_mol_K": 15.1, "ωB97M-V_reaction_free_energy_at_1_bar_kJ_mol": {"100 °C": 67.4, "200 °C": 65.9, "300 °C": 64.4, "400 °C": 63.0}, "paths": [{"whole_spin": "doublet", "tries": 240, "path": "The lowest found. A lower one may exist.", "stages": [{"saddle_between": "the reactants' complex and the products' complex, by descents in DFT", "imaginary_mode_cm-1": "112i", "enthalpy_over_the_free_reactants_at_298_K_kJ_mol": {"ωB97M-V": 71.8, "PW6B95-D3(BJ)": 54.8, "PBE0-D3(BJ)": 48.3, "r²SCAN-D4": 48.7, "CCSD(T)": 63.8, "range": "23.5 kJ/mol, 41% of their mean size", "signs": "agree"}, "of_which_zero_point_kJ_mol": 7.0, "entropy_at_298_K_J_mol_K": -146.0, "parting": ["B–Br 2.39 Å, order 0.49"], "forming": ["Ge–Br 2.36 Å, order 0.81"], "other_bonds_between_the_two": ["B–Ge 2.75 Å, order 0.23"], "charge_on_the_first_reactants_atoms_e": -0.18, "spin_on_them": 0.85, "structure_Å": "Br 0.00 0.00 0.00; B -0.87 0.72 1.54; Br -1.65 -0.36 2.89; Br -2.53 2.26 0.78; Ge -0.80 3.46 1.84; H 0.49 3.25 1.04; H -0.77 3.07 3.31; H -1.32 4.90 1.67"}], "lowest_complexes_found": [{"what": "the reactants' complex", "enthalpy_over_the_free_reactants_at_298_K_kJ_mol": {"ωB97M-V": -29.9, "PW6B95-D3(BJ)": -44.1, "PBE0-D3(BJ)": -47.9, "r²SCAN-D4": -42.1, "range": "18.0 kJ/mol, 44% of their mean size", "signs": "agree"}, "entropy_at_298_K_J_mol_K": -150.8, "parting": ["B–Br 1.94 Å, order 1.25"], "forming": ["Ge–Br 3.22 Å, order 0.08"], "other_bonds_between_the_two": ["B–Ge 2.28 Å, order 0.57"], "charge_on_the_first_reactants_atoms_e": -0.16, "spin_on_them": 0.61}]}], "rates": {"°C": [100, 200, 300, 400], "log10_rate_constant_cm3_per_molecule_and_s": {"ωB97M-V": [-24.2, -22.0, -20.5, -19.4], "PW6B95-D3(BJ)": [-21.8, -20.1, -18.9, -18.1], "PBE0-D3(BJ)": [-20.9, -19.4, -18.3, -17.6], "r²SCAN-D4": [-20.9, -19.4, -18.4, -17.6], "CCSD(T)": [-23.1, -21.1, -19.7, -18.8], "range": [3.3, 2.6, 2.2, 1.8]}, "ωB97M-V_log10_chance_per_collision": [-14.6, -12.5, -11.0, -10.0], "ωB97M-V_limited_at_300_°C_by": "a saddle", "ωB97M-V_tunnelling_factor_at_the_highest_saddle": [1.0, 1.0, 1.0, 1.0]}, "run_times": ["search over shapes, conformers and spins, with the learned potential OrbMol-v2, 4 runs (3 to 5 atoms): 11 to 14 s each on 4 vCPUs (AMD EPYC, Intel Xeon).", "ωB97X-D3(BJ) relaxations and vibrations, and single points in four functionals, in PySCF (4 atoms): 130 s on 8 vCPUs (AMD EPYC).", "ωB97X-D3(BJ) relaxations and vibrations, and single points in four functionals, in PySCF, 3 runs (3 to 5 atoms): 32 to 84 s each on 4 vCPUs (AMD EPYC).", "search for a reaction's path, with the learned potential OrbMol-v2, 2 runs (8 atoms): 212 to 254 s each on 16 vCPUs (AMD EPYC).", "ωB97X-D3(BJ) saddle search and vibrations, and single points in four functionals, in PySCF (8 atoms): 5,352 s on 8 vCPUs (Intel Xeon).", "ωB97X-D3(BJ) relaxation of a complex, its vibrations, and single points in four functionals, in PySCF (8 atoms): 802 s on 8 vCPUs (AMD EPYC).", "CCSD(T) in a triple-zeta basis, and MP2 in that and a quadruple-zeta one, in PySCF (8 atoms): 6,576 s on 32 vCPUs (AMD EPYC).", "CCSD(T) in a triple-zeta basis, and MP2 in that and a quadruple-zeta one, in PySCF, 2 runs (3 to 4 atoms): 186 to 262 s each on 8 vCPUs (AMD EPYC).", "CCSD(T) in a triple-zeta basis, and MP2 in that and a quadruple-zeta one, in PySCF, 2 runs (4 to 5 atoms): 65 to 83 s each on 4 vCPUs (AMD EPYC, Intel Xeon)."]}